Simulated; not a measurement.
{"series": "Ordered monolayers: R–OH → RO* + H*; bare AlN(10-10); 3.24 molecules per nm²", "what_changes": "the tail", "about": "These values are gathered from the members' own records, and the series may have further members that aren't given here. A pair of members is compared in the methods that have both. The methods disagree on it if two put it in opposite orders, each by more than any stated margin, and it's otherwise too close to tell if one is within that margin. Signs are counted likewise. A percentage is null where the mean size is within the margin. Agreement between methods doesn't show that they're right.", "quantities": [{"quantity": "the energy of the equation, per molecule, in eV", "methods_and_checks": ["Plane-wave PAW DFT in VASP 6.6.1, at 0 K with no vibrations. rev-vdW-DF2 relaxed the structures, and r²SCAN+rVV10, optB88-vdW and BEEF-vdW are single points on those. These calculations missed our marks against measured monolayers, as their changes of work function are off by 69 to 87%, mostly too negative, and their energies are unchecked. A second, harder search of 55 random layers found a packing over 0.1 eV lower for 3 of them, by up to 0.3 eV (16%). It moved their changes of work function, which depend strongly on the packing, by about 0.14 eV (12%) on average, and by up to 1.6 eV."], "members": [{"member": "R = butyl", "rev-vdW-DF2": -3.59, "r²SCAN+rVV10": -3.81, "optB88-vdW": -3.81, "BEEF-vdW": -3.31}, {"member": "R = phenyl", "rev-vdW-DF2": -3.91, "r²SCAN+rVV10": -4.17, "optB88-vdW": -4.1, "BEEF-vdW": -3.53}, {"member": "R = octyl", "rev-vdW-DF2": -3.73, "r²SCAN+rVV10": -3.92, "optB88-vdW": -4.08, "BEEF-vdW": -3.48}, {"member": "R = 1H,1H,2H,2H-perfluorodecyl", "rev-vdW-DF2": -3.78, "r²SCAN+rVV10": -4.16, "optB88-vdW": -4.38, "BEEF-vdW": -3.88}, {"member": "R = dodecyl", "rev-vdW-DF2": -4.07, "r²SCAN+rVV10": -4.24, "optB88-vdW": -4.54, "BEEF-vdW": -3.75}, {"member": "R = octadecyl", "rev-vdW-DF2": -4.56, "r²SCAN+rVV10": -4.72, "optB88-vdW": -5.24, "BEEF-vdW": -4.18}], "agreement": {"margin": 0.1, "all methods": {"on_each_member's_sign": {"agree": 6, "disagree": 0}, "on_each_pair's_order": {"agree": 10, "disagree": 2, "too_close_to_tell": 3}}, "r²SCAN+rVV10 against rev-vdW-DF2": {"on_each_member's_sign": {"agree": 6, "disagree": 0}, "on_each_pair's_order": {"agree": 11, "disagree": 0, "too_close_to_tell": 4}, "mean_difference": -0.23, "mean_absolute_difference_as_percent_of_the_mean_size": 5.8, "mean_absolute_difference_in_changes_between_members_as_percent_of_their_mean_size": 23.3}, "optB88-vdW against rev-vdW-DF2": {"on_each_member's_sign": {"agree": 6, "disagree": 0}, "on_each_pair's_order": {"agree": 12, "disagree": 1, "too_close_to_tell": 2}, "mean_difference": -0.418, "mean_absolute_difference_as_percent_of_the_mean_size": 10.6, "mean_absolute_difference_in_changes_between_members_as_percent_of_their_mean_size": 61.8}, "BEEF-vdW against rev-vdW-DF2": {"on_each_member's_sign": {"agree": 6, "disagree": 0}, "on_each_pair's_order": {"agree": 11, "disagree": 2, "too_close_to_tell": 2}, "mean_difference": 0.252, "mean_absolute_difference_as_percent_of_the_mean_size": 7.2, "mean_absolute_difference_in_changes_between_members_as_percent_of_their_mean_size": 47.2}}}, {"quantity": "the change of work function, in eV", "methods_and_checks": ["Plane-wave PAW DFT in VASP 6.6.1, at 0 K with no vibrations. rev-vdW-DF2 relaxed the structures, and r²SCAN+rVV10, optB88-vdW and BEEF-vdW are single points on those. These calculations missed our marks against measured monolayers, as their changes of work function are off by 69 to 87%, mostly too negative, and their energies are unchecked. A second, harder search of 55 random layers found a packing over 0.1 eV lower for 3 of them, by up to 0.3 eV (16%). It moved their changes of work function, which depend strongly on the packing, by about 0.14 eV (12%) on average, and by up to 1.6 eV."], "members": [{"member": "R = butyl", "rev-vdW-DF2": -0.36, "r²SCAN+rVV10": -0.3, "optB88-vdW": -0.34, "BEEF-vdW": -0.23}, {"member": "R = phenyl", "rev-vdW-DF2": -0.85, "r²SCAN+rVV10": -0.82, "optB88-vdW": -0.85, "BEEF-vdW": -0.75}, {"member": "R = octyl", "rev-vdW-DF2": 0.08, "r²SCAN+rVV10": 0.14, "optB88-vdW": 0.09, "BEEF-vdW": 0.19}, {"member": "R = 1H,1H,2H,2H-perfluorodecyl", "rev-vdW-DF2": 1.69, "r²SCAN+rVV10": 1.77, "optB88-vdW": 1.71, "BEEF-vdW": 1.83}, {"member": "R = dodecyl", "rev-vdW-DF2": -0.02, "r²SCAN+rVV10": 0.03, "optB88-vdW": -0.01, "BEEF-vdW": 0.09}, {"member": "R = octadecyl", "rev-vdW-DF2": -0.07, "r²SCAN+rVV10": -0.02, "optB88-vdW": -0.06, "BEEF-vdW": 0.05}], "agreement": {"margin": 0.3, "all methods": {"on_each_member's_sign": {"agree": 2, "disagree": 0, "too_close_to_tell": 4}, "on_each_pair's_order": {"agree": 11, "disagree": 0, "too_close_to_tell": 4}}, "r²SCAN+rVV10 against rev-vdW-DF2": {"on_each_member's_sign": {"agree": 2, "disagree": 0, "too_close_to_tell": 4}, "on_each_pair's_order": {"agree": 11, "disagree": 0, "too_close_to_tell": 4}, "mean_difference": 0.055, "mean_absolute_difference_as_percent_of_the_mean_size": 10.7, "mean_absolute_difference_in_changes_between_members_as_percent_of_their_mean_size": 2.1}, "optB88-vdW against rev-vdW-DF2": {"on_each_member's_sign": {"agree": 3, "disagree": 0, "too_close_to_tell": 3}, "on_each_pair's_order": {"agree": 11, "disagree": 0, "too_close_to_tell": 4}, "mean_difference": 0.0117, "mean_absolute_difference_as_percent_of_the_mean_size": 2.3, "mean_absolute_difference_in_changes_between_members_as_percent_of_their_mean_size": 0.9}, "BEEF-vdW against rev-vdW-DF2": {"on_each_member's_sign": {"agree": 2, "disagree": 0, "too_close_to_tell": 4}, "on_each_pair's_order": {"agree": 11, "disagree": 0, "too_close_to_tell": 4}, "mean_difference": 0.118, "mean_absolute_difference_as_percent_of_the_mean_size": 23.1, "mean_absolute_difference_in_changes_between_members_as_percent_of_their_mean_size": 1.9}}}]}